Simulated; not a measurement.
{"series": "Adsorption of W(CO)6 on α-Al₂O₃(0001)", "what_changes": "how the surface is ended", "about": "These values are gathered from the members' own records, and the series may have further members that aren't given here. A pair of members is compared in the methods that have both. The methods disagree on it if two put it in opposite orders, each by more than any stated margin, and it's otherwise too close to tell if one is within that margin. Signs are counted likewise. A percentage is null where the mean size is within the margin. Agreement between methods doesn't show that they're right.", "quantities": [{"quantity": "adsorption energy, in eV", "methods_and_checks": ["Plane-wave PAW DFT, with one adsorbate in a periodic slab's cell. A learned potential proposed the poses, r²SCAN+rVV10 relaxed the best, and the other functionals took its lowest structure, which they relaxed again on metals and left as it was elsewhere, so another form may be lower in them. Each value is for the lowest structure found in which the adsorbate stays whole, counted from the clean slab and the free adsorbate, and is negative for binding. A member that reacted in every start, or in effect in its lowest structure, is missing. Reactions weren't searched for and no barrier was calculated, so a member with no remark on a lower product may be only metastable too. Members can also differ in their cell, as each one's coverage shows, and unlike surfaces in their slab's thickness and in how fully they're ended."], "members": [{"member": "bare α-Al₂O₃(0001)", "note": "0.7 per nm²; O bonded to the surface's Al at 2.11 Å; its class is unchecked against measurements", "r²SCAN+rVV10": -1.32, "rev-vdW-DF2": -1.01, "RPBE-D3": -0.85, "HSE06-D3": -1.38, "ωB97M-V": -1.29}, {"member": "fluorinated α-Al₂O₃(0001), with 15.3 bridging F per nm²", "note": "0.7 per nm²; no bond to the surface; its class is unchecked against measurements", "r²SCAN+rVV10": -0.4, "rev-vdW-DF2": -0.3, "RPBE-D3": -0.39, "HSE06-D3": -0.49, "ωB97M-V": -0.41}, {"member": "hydroxylated α-Al₂O₃(0001), with 15.3 bridging OH per nm²", "note": "0.7 per nm²; hydrogen-bonded; its class is unchecked against measurements", "r²SCAN+rVV10": -0.46, "rev-vdW-DF2": -0.38, "RPBE-D3": -0.51, "HSE06-D3": -0.57, "ωB97M-V": -0.48}], "agreement": {"margin": 0.05, "all methods": {"on_each_member's_sign": {"agree": 3, "disagree": 0}, "on_each_pair's_order": {"agree": 3, "disagree": 0}}, "rev-vdW-DF2 against r²SCAN+rVV10": {"on_each_member's_sign": {"agree": 3, "disagree": 0}, "on_each_pair's_order": {"agree": 3, "disagree": 0}, "mean_difference": 0.163, "mean_absolute_difference_as_percent_of_the_mean_size": 22.5, "mean_absolute_difference_in_changes_between_members_as_percent_of_their_mean_size": 25.0}, "RPBE-D3 against r²SCAN+rVV10": {"on_each_member's_sign": {"agree": 3, "disagree": 0}, "on_each_pair's_order": {"agree": 3, "disagree": 0}, "mean_difference": 0.143, "mean_absolute_difference_as_percent_of_the_mean_size": 24.3, "mean_absolute_difference_in_changes_between_members_as_percent_of_their_mean_size": 56.5}, "HSE06-D3 against r²SCAN+rVV10": {"on_each_member's_sign": {"agree": 3, "disagree": 0}, "on_each_pair's_order": {"agree": 3, "disagree": 0}, "mean_difference": -0.0867, "mean_absolute_difference_as_percent_of_the_mean_size": 11.9, "mean_absolute_difference_in_changes_between_members_as_percent_of_their_mean_size": 5.4}, "ωB97M-V against r²SCAN+rVV10": {"on_each_member's_sign": {"agree": 3, "disagree": 0}, "on_each_pair's_order": {"agree": 3, "disagree": 0}, "mean_difference": 0.0, "mean_absolute_difference_as_percent_of_the_mean_size": 2.8, "mean_absolute_difference_in_changes_between_members_as_percent_of_their_mean_size": 5.4}}}]}